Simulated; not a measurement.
{"material": "I-42d AgGaS₂(101) on I-42d AgAlTe₂(101)", "family": "junctions of semiconductors and insulators", "design": {"substrate": "AgAlTe2", "film": "AgGaS2", "fit": 1}, "method": "One abrupt interface between two stoichiometric slabs in vacuum, at 0 K, with the film strained to the substrate. Indices are on the axes of each space group's standard setting. Each crystal was relaxed beforehand in r²SCAN+rVV10 in VASP. The learned potential PET-MAD ranked its faces and endings, and with D3 chose the arrangement, and but for magnetic metals and some other magnets set the film's thinning and inner displacements and each slab's far face, which DFT holds as they are. r²SCAN+rVV10 in our DFT code (PAW, 480 eV, dipole correction) relaxed up to 6 Å on each side of the interface, and the same atoms of each slab alone, for up to three pairs of endings. The values are those of the pair with the highest work of separation less the cost of its two cuts, which is the potential's less what the bare slabs gain in DFT. Band edges are those of the unstrained bulk crystals in HSE06, plus any spin–orbit shift from r²SCAN in VASP, lined up by the atoms' potentials in each slab's middle, and followed to the interface along any field there.", "check_against_measurements": {"summary": "The valence offsets were compared with published measurements on 103 pairs, whatever face was measured, and the conduction offsets on 40, many of them derived from measured gaps. They were 0.91 and 0.93 eV off (root mean square). Half of the valence offsets were within 0.38 eV, but 19 missed by over 1 eV, and the worst by 3.9 eV. Sorted afterwards, those with a face that is said to be made neutral by a partly filled plane, or with a warning of a field, did no better than predicting no change, and those with a gap of over 6 eV were about 1.2 eV off. The work and the dipole are unchecked. About a fifth of the library was added after this comparison: most of its magnets, ordered alloys and semimetals, every crystal of over 24 atoms, and those with Pr, Nd or a noble gas.", "properties": {"valence offset": {"bar": "missed, with a mean error in a change of 0.92 eV, against a bar of 0.35 and 1.76 for predicting no change", "least_change_taken_as_resolved": "0.95 eV"}, "conduction offset": {"bar": "missed, with a mean error in a change of 0.70 eV, against a bar of 0.35 and 1.42 for predicting no change", "least_change_taken_as_resolved": "0.95 eV"}}}, "known_limit": "Our DFT code often warns that a k-mesh, which is shifted off Γ, lacks the crystal's symmetry. For 107 bulk crystals with that warning, the HSE06 gaps were within 0.1 eV of VASP's. Its effect on the slabs is untested.", "warnings": ["Nothing tests how far the two crystals would react in time, or whether this interface could be grown. Other faces, endings or oxygen contents can give very different values."], "caution": "Some of these results are doubtful; see the notes after them.", "substrate": {"formula": "AgAlTe2", "space_group": "I-42d", "lattice_lengths_A": [6.338, 6.338, 12.03], "face": "(101)", "cells_in_the_ending": 1, "outer_planes_before_relaxing": "Te, Al at 0.6 Å, Te at 1.3 Å, Al at 2.0 Å", "on_the_relaxed_bare_face": "each element's outermost atom lies at a depth of 0.0 Å for Te, 1.3 Å for Al and 3.2 Å for Ag", "hse06_gap_eV": 1.96, "r2scan_rvv10_gap_without_spin_orbit_coupling_eV": 1.71, "spin_orbit_coupling_included": true, "bare_ionisation_energy_eV": 5.55, "bare_electron_affinity_eV": 3.58}, "film": {"formula": "AgGaS2", "space_group": "I-42d", "lattice_lengths_A": [5.735, 5.735, 10.313], "face": "(101)", "cells_in_the_ending": 1, "outer_planes_before_relaxing": "Ag, S at 0.6 Å, Ag at 1.3 Å, S at 2.1 Å", "on_the_relaxed_bare_face": "each element's outermost atom lies at a depth of 0.0 Å for S, 0.4 Å for Ag and 2.1 Å for Ga", "note": "The lattice lengths are the unstrained crystal's, and the bare levels the strained film's.", "hse06_gap_eV": 2.27, "r2scan_rvv10_gap_without_spin_orbit_coupling_eV": 1.56, "spin_orbit_coupling_included": true, "bare_ionisation_energy_eV": 6.19, "bare_electron_affinity_eV": 3.92}, "fit": "4 cells of AgGaS₂(101) on 3 of AgAlTe₂(101), with [11-1] along [010], in 129.3 Å² and 256 atoms; the film is strained by −1.1% and −3.5% in the plane and +2.4% along its normal", "values": {"valence_offset_eV": -0.7, "conduction_offset_eV": -0.39, "work_of_separation_J_per_m2": 0.66, "shortest_distance_across_A": 2.32, "interface_dipole_eV": -0.06, "alignment": "staggered (type II), with the lower conduction edge in AgGaS₂ and the higher valence edge in AgAlTe₂"}, "standard_errors": {}, "definitions": {"valence_offset_eV": "The film's valence edge less the substrate's.", "conduction_offset_eV": "The film's conduction edge less the substrate's.", "work_of_separation_J_per_m2": "The energy to part the interface into two relaxed slabs, with the film still strained.", "shortest_distance_across_A": "The shortest distance between an atom of the substrate and one of the film.", "interface_dipole_eV": "How far joining raises the film's levels against the substrate's, from where a common vacuum level puts them."}, "search": ["the learned potential PET-MAD, with D3's dispersion, relaxed 128 placings of 4 pairs of endings, and has a work of separation of 0.64 J/m² for this one", "AgAlTe₂ ends, before relaxing and in one cell of its face, in Te, Al at 0.6 Å, Te at 1.3 Å, Al at 2.0 Å", "AgGaS₂ ends, before relaxing and in one cell of its face, in Ag, S at 0.6 Å, Ag at 1.3 Å, S at 2.1 Å"], "other_endings": ["in the same DFT with AgAlTe₂ ending in Ag, Te at 0.7 Å, Ag at 1.4 Å, Te at 2.2 Å, which ranks 0.06 J/m² behind: valence offset −0.57 eV, conduction offset −0.27 eV, dipole +0.18 eV and work of separation 0.60 J/m², with a bare ionisation energy of 5.44 eV for AgAlTe₂ and S–Ag nearest across (its joined cell's furthest atom, of Ag, moved 1.42 Å; less sure, for a field in a slab, a rearranged joined cell and a rearranged bare slab)", "in the same DFT with AgGaS₂ ending in S, Ga at 0.4 Å, S at 1.1 Å, Ga at 1.7 Å, which ranks 0.17 J/m² behind: valence offset −0.48 eV, conduction offset −0.17 eV, dipole +0.48 eV and work of separation 0.51 J/m², with a bare ionisation energy of 6.50 eV for AgGaS₂ and S–Al nearest across (its joined cell's furthest atom, of Te, moved 1.00 Å; less sure, for a field in a slab)"], "bonding": "shortest distance across 2.32 Å (S–Al, the film's atom first); contacts within 1.17 times their covalent radii and 0.7 Å of both atoms' shortest: S–Al 1.5 per nm² at 2.32–2.33 Å, Ag–Al 1.5 per nm² at 2.61–3.01 Å, Ag–Te 5.4 per nm² at 2.73–3.05 Å", "structure": {"cell_A": [[6.338, 0.0, 0.0], [-3.169, 20.396, 0.0], [0.0, 0.0, 60.48]], "symbols": "Ag Te Ag Te Al Te Al Te Ag Te Ag Te Al Te Al Te Ag Te Ag Te Al Te Al Te Ag Te Ag Te Al Te Al Te Ag Te Ag Te Al Te Al Te Ag Te Ag Te Al Te Al Te Ag Te Ag Te Al Te Al Te Ag Te Ag Te Al Te Al Te Ag Te Ag Te Al Te Al Te Ag Te Ag Te Al Te Al Te Ag Te Ag Te Al Te Al Te Ag Te Ag Te Al Te Al Te S Ga S Ga S Ag S Ag S Ga S Ga S Ag S Ag S Ga S Ga S Ag S Ag S Ga S Ga S Ag S Ag S Ga S Ga S Ag S Ag S Ga S Ga S Ag S Ag S Ga S Ga S Ag S Ag S Ga S Ga S Ag S Ag S Ga S Ga S Ag S Ag S Ga S Ga S Ag S Ag S Ga S Ga S Ag S Ag S Ga S Ga S Ag S Ag S Ga S Ga S Ag S Ag S Ga S Ga S Ag S Ag S Ga S Ga S Ag S Ag S Ga S Ga S Ag S Ag S Ga S Ga S Ag S Ag S Ga S Ga S Ag S Ag S Ga S Ga S Ag S Ag S Ga S Ga S Ag S Ag", "substrate_atoms": 96, "positions_from_the_learned_potential_A": [[-0.24, 16.02, 7.51], [-2.22, 17.52, 6.69], [-0.38, 18.88, 8.16], [1.75, 14.7, 8.62], [3.26, 16.86, 9.04], [1.76, 18.89, 9.86], [0.02, 14.21, 10.54], [-1.57, 16.2, 11.11], [-0.0, 18.33, 11.94], [1.46, 13.6, 12.64], [3.17, 15.67, 13.34], [1.58, 17.8, 14.16], [3.17, 19.81, 14.74], [-1.46, 15.08, 15.44], [-0.0, 17.15, 16.15], [-1.58, 19.16, 16.73], [3.17, 14.49, 17.55], [1.46, 16.56, 18.25], [3.17, 18.63, 18.95], [-1.58, 13.96, 19.76], [-0.0, 15.96, 20.35], [-1.46, 18.03, 21.05], [-0.0, 20.1, 21.75], [1.58, 15.31, 22.34], [3.22, 17.4, 23.21], [1.49, 19.52, 23.79], [0.06, 14.77, 24.63], [-1.49, 16.94, 25.41], [0.03, 19.0, 25.87], [1.88, 14.46, 26.78], [3.31, 16.61, 27.51], [1.72, 18.65, 27.81], [-0.24, 2.42, 7.51], [4.12, 3.92, 6.69], [-0.38, 5.28, 8.16], [1.75, 1.1, 8.62], [3.26, 3.26, 9.04], [1.76, 5.29, 9.86], [0.02, 0.61, 10.54], [4.76, 2.61, 11.11], [-0.0, 4.73, 11.94], [1.46, 0.01, 12.64], [3.17, 2.07, 13.34], [1.58, 4.2, 14.16], [3.17, 6.21, 14.74], [4.88, 1.48, 15.44], [-0.0, 3.55, 16.15], [4.75, 5.56, 16.73], [3.17, 0.89, 17.55], [1.46, 2.96, 18.25], [3.17, 5.03, 18.95], [4.75, 0.36, 19.76], [-0.0, 2.37, 20.35], [4.88, 4.44, 21.05], [-0.0, 6.51, 21.75], [1.58, 1.72, 22.34], [3.23, 3.8, 23.2], [1.36, 5.77, 23.86], [-0.0, 1.21, 24.57], [4.66, 3.21, 25.5], [-0.12, 5.26, 25.97], [1.62, 0.48, 26.73], [3.02, 2.54, 27.47], [1.45, 4.58, 27.99], [2.93, 9.22, 7.51], [0.95, 10.72, 6.69], [2.79, 12.08, 8.16], [4.92, 7.9, 8.62], [0.09, 10.06, 9.04], [-1.41, 12.09, 9.86], [3.18, 7.41, 10.54], [1.59, 9.4, 11.11], [3.17, 11.53, 11.94], [4.62, 6.8, 12.64], [-0.0, 8.87, 13.34], [-1.58, 11.0, 14.16], [-0.0, 13.01, 14.74], [1.71, 8.28, 15.44], [3.17, 10.35, 16.15], [1.58, 12.36, 16.73], [-0.0, 7.69, 17.55], [4.62, 9.76, 18.25], [-0.0, 11.83, 18.95], [1.58, 7.16, 19.76], [3.17, 9.17, 20.35], [1.71, 11.24, 21.05], [3.17, 13.3, 21.75], [4.75, 8.51, 22.34], [0.0, 10.66, 23.23], [-1.73, 12.75, 23.87], [3.12, 7.78, 24.41], [1.8, 10.07, 25.31], [3.16, 12.26, 26.05], [4.68, 7.29, 26.62], [-0.29, 9.49, 26.68], [-1.1, 11.77, 27.58], [2.93, 3.14, 53.79], [1.86, 4.75, 52.79], [0.46, 20.06, 53.02], [2.74, 1.58, 52.2], [2.92, 6.3, 51.62], [-0.49, 3.43, 50.9], [3.57, 2.45, 50.23], [2.65, 4.72, 49.67], [1.12, 19.62, 48.71], [3.37, 1.26, 48.31], [3.61, 6.03, 47.67], [0.2, 2.84, 46.99], [4.39, 2.3, 46.57], [3.41, 4.48, 45.71], [1.08, 3.7, 45.08], [4.16, 0.9, 44.51], [4.23, 5.53, 43.57], [0.94, 2.46, 43.18], [5.14, 2.13, 42.53], [4.11, 4.04, 41.86], [1.96, 3.51, 41.44], [4.94, 0.58, 40.57], [-0.56, 20.2, 39.94], [1.73, 2.1, 39.38], [5.76, 1.63, 38.44], [4.85, 3.66, 38.04], [2.71, 3.34, 37.4], [1.68, 5.24, 36.73], [0.32, 20.01, 36.3], [2.51, 1.79, 35.44], [2.56, 6.11, 34.81], [5.63, 3.33, 34.19], [3.31, 2.83, 33.21], [2.39, 4.89, 32.9], [0.95, 19.88, 32.2], [3.13, 1.4, 31.44], [3.44, 6.11, 31.27], [0.47, 18.35, 30.23], [4.18, 1.95, 29.4], [3.81, 4.34, 29.73], [-1.03, 8.24, 53.79], [4.24, 9.85, 52.79], [-0.33, 4.77, 53.02], [5.12, 6.68, 52.2], [-1.04, 11.4, 51.62], [1.88, 8.53, 50.9], [-0.39, 7.55, 50.23], [-1.31, 9.82, 49.67], [0.33, 4.32, 48.71], [-0.59, 6.35, 48.31], [-0.35, 11.13, 47.67], [2.58, 7.93, 46.99], [0.43, 7.4, 46.57], [-0.55, 9.58, 45.71], [3.46, 8.8, 45.08], [0.2, 5.99, 44.51], [0.27, 10.63, 43.57], [3.32, 7.56, 43.18], [1.18, 7.23, 42.53], [0.15, 9.14, 41.86], [4.33, 8.61, 41.44], [0.98, 5.68, 40.57], [4.99, 4.91, 39.94], [4.1, 7.2, 39.38], [1.8, 6.73, 38.44], [0.89, 8.76, 38.04], [-1.25, 8.44, 37.4], [4.05, 10.34, 36.73], [-0.47, 4.71, 36.3], [4.88, 6.89, 35.44], [-1.41, 11.21, 34.81], [1.61, 8.33, 34.36], [-0.66, 7.96, 33.39], [4.68, 9.93, 32.99], [0.25, 4.58, 32.18], [-0.69, 6.6, 31.59], [-0.71, 11.11, 31.35], [0.13, 3.17, 30.0], [0.0, 7.35, 29.61], [-0.62, 9.67, 29.3], [1.34, 13.34, 53.79], [0.28, 14.95, 52.79], [2.05, 9.86, 53.02], [1.16, 11.77, 52.2], [1.33, 16.5, 51.62], [-2.08, 13.63, 50.9], [1.99, 12.65, 50.23], [1.07, 14.92, 49.67], [2.71, 9.42, 48.71], [1.79, 11.45, 48.31], [2.03, 16.23, 47.67], [-1.38, 13.03, 46.99], [2.81, 12.5, 46.57], [1.82, 14.67, 45.71], [-0.5, 13.9, 45.08], [2.57, 11.09, 44.51], [2.65, 15.72, 43.57], [-0.64, 12.66, 43.18], [3.55, 12.33, 42.53], [2.53, 14.24, 41.86], [0.37, 13.71, 41.44], [3.35, 10.78, 40.57], [1.03, 10.0, 39.94], [0.14, 12.3, 39.38], [4.18, 11.83, 38.44], [3.26, 13.86, 38.04], [1.12, 13.54, 37.4], [0.09, 15.44, 36.73], [1.9, 9.81, 36.3], [0.92, 11.98, 35.44], [0.97, 16.31, 34.81], [3.92, 13.43, 34.32], [1.63, 13.09, 33.32], [0.64, 15.07, 32.93], [2.52, 9.68, 32.45], [1.49, 11.56, 31.66], [1.54, 16.18, 31.16], [2.01, 8.12, 30.66], [2.18, 11.94, 29.6], [1.65, 14.32, 29.59], [-2.62, 18.43, 53.79], [2.65, 20.05, 52.79], [-1.92, 14.96, 53.02], [3.54, 16.87, 52.2], [0.54, 1.2, 51.62], [0.3, 18.73, 50.9], [-1.97, 17.75, 50.23], [-2.9, 20.02, 49.67], [-1.25, 14.52, 48.71], [-2.17, 16.55, 48.31], [1.23, 0.93, 47.67], [1.0, 18.13, 46.99], [-1.16, 17.6, 46.57], [-2.14, 19.77, 45.71], [1.87, 19.0, 45.08], [-1.39, 16.19, 44.51], [1.86, 0.43, 43.57], [1.73, 17.76, 43.18], [-0.41, 17.43, 42.53], [-1.44, 19.34, 41.86], [2.75, 18.8, 41.44], [-0.61, 15.88, 40.57], [3.4, 15.1, 39.94], [2.52, 17.4, 39.38], [0.22, 16.93, 38.44], [-0.7, 18.96, 38.04], [-2.84, 18.64, 37.4], [5.64, 0.14, 36.73], [-2.06, 14.91, 36.3], [3.3, 17.08, 35.44], [0.18, 1.01, 34.81], [-0.03, 18.57, 34.24], [-2.31, 18.16, 33.16], [3.12, 20.22, 32.83], [-1.53, 14.76, 32.29], [3.75, 16.62, 31.49], [0.95, 0.86, 31.0], [4.12, 13.05, 30.64], [-1.71, 16.96, 29.39], [-2.09, 19.52, 29.18]], "relaxed_positions_A": [[-0.24, 16.02, 7.51], [-2.22, 17.52, 6.69], [-0.38, 18.88, 8.16], [1.75, 14.7, 8.62], [3.26, 16.86, 9.04], [1.76, 18.89, 9.86], [0.02, 14.21, 10.54], [-1.57, 16.2, 11.11], [0.0, 18.33, 11.94], [1.46, 13.6, 12.64], [3.17, 15.67, 13.34], [1.58, 17.8, 14.16], [3.17, 19.81, 14.74], [-1.46, 15.08, 15.44], [0.0, 17.15, 16.15], [-1.58, 19.16, 16.73], [3.17, 14.49, 17.55], [1.46, 16.56, 18.25], [3.17, 18.63, 18.95], [-1.58, 13.96, 19.76], [0.0, 15.96, 20.35], [-1.46, 18.03, 21.05], [0.0, 20.1, 21.75], [1.58, 15.31, 22.34], [3.22, 17.4, 23.2], [1.5, 19.51, 23.8], [0.05, 14.76, 24.61], [-1.5, 16.93, 25.41], [0.02, 18.99, 25.87], [1.87, 14.48, 26.77], [3.31, 16.61, 27.52], [1.72, 18.66, 27.81], [-0.24, 2.42, 7.51], [4.12, 3.92, 6.69], [-0.38, 5.28, 8.16], [1.75, 1.1, 8.62], [3.26, 3.26, 9.04], [1.76, 5.29, 9.86], [0.02, 0.61, 10.54], [4.76, 2.61, 11.11], [0.0, 4.73, 11.94], [1.46, 0.01, 12.64], [3.17, 2.07, 13.34], [1.58, 4.2, 14.16], [3.17, 6.21, 14.74], [4.88, 1.48, 15.44], [0.0, 3.55, 16.15], [4.75, 5.56, 16.73], [3.17, 0.89, 17.55], [1.46, 2.96, 18.25], [3.17, 5.03, 18.95], [4.75, 0.36, 19.76], [0.0, 2.37, 20.35], [4.88, 4.44, 21.05], [0.0, 6.51, 21.75], [1.58, 1.72, 22.34], [3.24, 3.79, 23.2], [1.36, 5.76, 23.86], [0.01, 1.19, 24.57], [4.67, 3.19, 25.5], [-0.13, 5.26, 25.97], [1.61, 0.48, 26.74], [3.03, 2.53, 27.46], [1.46, 4.56, 27.99], [2.93, 9.22, 7.51], [0.95, 10.72, 6.69], [2.79, 12.08, 8.16], [4.92, 7.9, 8.62], [0.09, 10.06, 9.04], [-1.41, 12.09, 9.86], [3.18, 7.41, 10.54], [1.59, 9.4, 11.11], [3.17, 11.53, 11.94], [4.62, 6.8, 12.64], [0.0, 8.87, 13.34], [-1.58, 11.0, 14.16], [0.0, 13.01, 14.74], [1.71, 8.28, 15.44], [3.17, 10.35, 16.15], [1.58, 12.36, 16.73], [0.0, 7.69, 17.55], [4.62, 9.76, 18.25], [0.0, 11.83, 18.95], [1.58, 7.16, 19.76], [3.17, 9.17, 20.35], [1.71, 11.24, 21.05], [3.17, 13.3, 21.75], [4.75, 8.51, 22.34], [0.03, 10.65, 23.23], [-1.74, 12.73, 23.88], [3.12, 7.76, 24.4], [1.8, 10.06, 25.34], [3.15, 12.25, 26.06], [4.66, 7.27, 26.61], [-0.31, 9.48, 26.71], [-1.08, 11.81, 27.57], [2.9, 3.14, 53.8], [1.84, 4.75, 52.8], [0.44, 20.06, 53.03], [2.72, 1.58, 52.21], [2.89, 6.3, 51.63], [-0.52, 3.43, 50.91], [3.55, 2.45, 50.23], [2.62, 4.72, 49.68], [1.1, 19.62, 48.72], [3.35, 1.25, 48.32], [3.58, 6.03, 47.68], [0.18, 2.83, 47.0], [4.36, 2.3, 46.58], [3.38, 4.48, 45.72], [1.06, 3.7, 45.09], [4.13, 0.89, 44.52], [4.21, 5.52, 43.58], [0.92, 2.46, 43.19], [5.11, 2.13, 42.54], [4.08, 4.04, 41.87], [1.93, 3.51, 41.45], [4.91, 0.58, 40.58], [-0.58, 20.2, 39.95], [1.7, 2.1, 39.39], [5.74, 1.63, 38.45], [4.82, 3.66, 38.05], [2.68, 3.34, 37.41], [1.65, 5.24, 36.73], [0.29, 20.01, 36.31], [2.48, 1.78, 35.45], [2.53, 6.11, 34.82], [5.63, 3.34, 34.19], [3.3, 2.83, 33.22], [2.38, 4.88, 32.89], [0.95, 19.88, 32.2], [3.12, 1.4, 31.44], [3.44, 6.11, 31.28], [0.48, 18.36, 30.22], [4.17, 1.95, 29.41], [3.86, 4.37, 29.7], [-1.06, 8.23, 53.8], [4.21, 9.85, 52.8], [-0.36, 4.76, 53.03], [5.1, 6.67, 52.21], [-1.07, 11.4, 51.63], [1.86, 8.53, 50.91], [-0.41, 7.55, 50.23], [-1.34, 9.82, 49.68], [0.3, 4.32, 48.72], [-0.61, 6.35, 48.32], [-0.38, 11.13, 47.68], [2.56, 7.93, 47.0], [0.4, 7.4, 46.58], [-0.58, 9.57, 45.72], [3.43, 8.8, 45.09], [0.17, 5.99, 44.52], [0.25, 10.62, 43.58], [3.29, 7.56, 43.19], [1.15, 7.23, 42.54], [0.12, 9.14, 41.87], [4.31, 8.6, 41.45], [0.95, 5.68, 40.58], [4.96, 4.9, 39.95], [4.08, 7.2, 39.39], [1.78, 6.73, 38.45], [0.86, 8.76, 38.05], [-1.28, 8.44, 37.41], [4.03, 10.34, 36.73], [-0.5, 4.71, 36.31], [4.86, 6.88, 35.45], [-1.43, 11.21, 34.82], [1.6, 8.34, 34.36], [-0.67, 7.96, 33.4], [4.67, 9.93, 32.99], [0.26, 4.59, 32.18], [-0.68, 6.61, 31.6], [-0.73, 11.11, 31.36], [0.13, 3.18, 29.97], [-0.01, 7.38, 29.61], [-0.64, 9.7, 29.3], [1.32, 13.33, 53.8], [0.25, 14.94, 52.8], [2.02, 9.86, 53.03], [1.13, 11.77, 52.21], [1.31, 16.5, 51.63], [-2.1, 13.63, 50.91], [1.96, 12.65, 50.23], [1.04, 14.92, 49.68], [2.68, 9.42, 48.72], [1.76, 11.45, 48.32], [2.0, 16.23, 47.68], [-1.41, 13.03, 47.0], [2.78, 12.5, 46.58], [1.8, 14.67, 45.72], [-0.53, 13.9, 45.09], [2.55, 11.09, 44.52], [2.62, 15.72, 43.58], [-0.67, 12.66, 43.19], [3.53, 12.33, 42.54], [2.5, 14.24, 41.87], [0.35, 13.7, 41.45], [3.33, 10.78, 40.58], [1.0, 10.0, 39.95], [0.12, 12.3, 39.39], [4.15, 11.83, 38.45], [3.24, 13.86, 38.05], [1.1, 13.54, 37.41], [0.07, 15.44, 36.73], [1.88, 9.81, 36.31], [0.9, 11.98, 35.45], [0.95, 16.31, 34.82], [3.92, 13.44, 34.31], [1.62, 13.09, 33.33], [0.63, 15.07, 32.92], [2.51, 9.67, 32.45], [1.48, 11.55, 31.66], [1.54, 16.17, 31.15], [2.04, 8.14, 30.63], [2.19, 11.94, 29.62], [1.67, 14.34, 29.54], [-2.64, 18.43, 53.8], [2.63, 20.04, 52.8], [-1.94, 14.96, 53.03], [3.51, 16.87, 52.21], [0.51, 1.2, 51.63], [0.27, 18.73, 50.91], [-2.0, 17.74, 50.23], [-2.92, 20.02, 49.68], [-1.28, 14.52, 48.72], [-2.2, 16.55, 48.32], [1.21, 0.93, 47.68], [0.97, 18.13, 47.0], [-1.18, 17.6, 46.58], [-2.16, 19.77, 45.72], [1.85, 19.0, 45.09], [-1.41, 16.19, 44.52], [1.83, 0.43, 43.58], [1.71, 17.75, 43.19], [-0.43, 17.43, 42.54], [-1.46, 19.33, 41.87], [2.72, 18.8, 41.45], [-0.63, 15.88, 40.58], [3.38, 15.1, 39.95], [2.49, 17.39, 39.39], [0.19, 16.93, 38.45], [-0.72, 18.96, 38.05], [-2.87, 18.63, 37.41], [5.61, 0.14, 36.73], [-2.08, 14.91, 36.31], [3.27, 17.08, 35.45], [0.15, 1.01, 34.82], [-0.03, 18.59, 34.23], [-2.32, 18.15, 33.17], [3.12, 20.22, 32.84], [-1.53, 14.76, 32.29], [3.75, 16.61, 31.49], [0.95, 0.87, 31.02], [4.15, 13.09, 30.58], [-1.71, 16.95, 29.4], [-2.04, 19.52, 29.19]], "largest_force_eV_per_A": 0.022}, "notes_on_the_results": {"warnings": ["The slab of AgGaS₂ carries a field, by which its levels are put 0.13 eV higher at the interface than in its middle. The values are less sure for that."]}, "run_times": ["structure search with the learned potential PET-MAD and D3 (256 atoms): 954 s on 16 vCPUs (AMD EPYC).", "r²SCAN+rVV10 potentials and edges of a bulk crystal in our DFT code, 2 runs (8 atoms): 5 to 6 s each on 16 vCPUs (AMD EPYC).", "HSE06 band edges of a bulk crystal in our DFT code, 2 runs (8 atoms): 11 to 17 s each on 16 vCPUs (AMD EPYC).", "r²SCAN+rVV10 relaxation of a slab in our DFT code, 3 runs (256 atoms): 618 to 831 s each on 60 vCPUs (Intel Xeon).", "r²SCAN+rVV10 single point of a slab in our DFT code, 3 runs (256 atoms): 358 to 498 s each on 60 vCPUs (Intel Xeon).", "r²SCAN+rVV10 relaxation of a slab in our DFT code, 4 runs (96 to 160 atoms): 279 to 381 s each on 16 vCPUs (AMD EPYC, Intel Xeon).", "r²SCAN+rVV10 single point of a slab in our DFT code, 4 runs (96 to 160 atoms): 182 to 311 s each on 16 vCPUs (Intel Xeon)."]}